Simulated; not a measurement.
{"material": "Fm-3m GeTe(111) on C2/c SrGa₄O₇(110)", "family": "junctions of semiconductors and insulators", "design": {"substrate": "SrGa4O7", "film": "GeTe Fm-3m", "fit": 1}, "method": "One abrupt interface between two stoichiometric slabs in vacuum, at 0 K, with the film strained to the substrate. Indices are on the axes of each space group's standard setting. Each crystal was relaxed beforehand in r²SCAN+rVV10 in VASP. The learned potential PET-MAD ranked its faces and endings, and with D3 chose the arrangement, and but for magnetic metals and some other magnets set the film's thinning and inner displacements and each slab's far face, which DFT holds as they are. r²SCAN+rVV10 in our DFT code (PAW, 480 eV, dipole correction) relaxed up to 6 Å on each side of the interface, and the same atoms of each slab alone, for up to three pairs of endings. The values are those of the pair with the highest work of separation less the cost of its two cuts, which is the potential's less what the bare slabs gain in DFT. Band edges are those of the unstrained bulk crystals in HSE06, plus any spin–orbit shift from r²SCAN in VASP, lined up by the atoms' potentials in each slab's middle, and followed to the interface along any field there.", "check_against_measurements": {"summary": "The valence offsets were compared with published measurements on 103 pairs, whatever face was measured, and the conduction offsets on 40, many of them derived from measured gaps. They were 0.91 and 0.93 eV off (root mean square). Half of the valence offsets were within 0.38 eV, but 19 missed by over 1 eV, and the worst by 3.9 eV. Sorted afterwards, those with a face that is said to be made neutral by a partly filled plane, or with a warning of a field, did no better than predicting no change, and those with a gap of over 6 eV were about 1.2 eV off. The work and the dipole are unchecked. About a fifth of the library was added after this comparison: most of its magnets, ordered alloys and semimetals, every crystal of over 24 atoms, and those with Pr, Nd or a noble gas.", "properties": {"valence offset": {"bar": "missed, with a mean error in a change of 0.92 eV, against a bar of 0.35 and 1.76 for predicting no change", "least_change_taken_as_resolved": "0.95 eV"}, "conduction offset": {"bar": "missed, with a mean error in a change of 0.70 eV, against a bar of 0.35 and 1.42 for predicting no change", "least_change_taken_as_resolved": "0.95 eV"}}}, "known_limit": "Our DFT code often warns that a k-mesh, which is shifted off Γ, lacks the crystal's symmetry. For 107 bulk crystals with that warning, the HSE06 gaps were within 0.1 eV of VASP's. Its effect on the slabs is untested.", "warnings": ["Spin–orbit coupling may close or invert GeTe's gap, which these edges don't allow for, so they may be out by a few tenths of an eV.", "Nothing tests how far the two crystals would react in time, or whether this interface could be grown. Other faces, endings or oxygen contents can give very different values."], "caution": "Some of these results are doubtful; see the notes after them.", "substrate": {"formula": "SrGa4O7", "space_group": "C2/c", "lattice_lengths_A": [13.459, 9.214, 5.705], "face": "(110)", "cells_in_the_ending": 1, "outer_planes_before_relaxing": "GaO, O₂ at 0.6 Å, Sr at 0.9 Å, GaO at 1.4 Å", "on_the_relaxed_bare_face": "each element's outermost atom lies at a depth of 0.0 Å for O, 0.6 Å for Ga and 0.8 Å for Sr", "hse06_gap_eV": 4.37, "r2scan_rvv10_gap_without_spin_orbit_coupling_eV": 3.16, "spin_orbit_coupling_included": true, "bare_ionisation_energy_eV": 7.29, "bare_electron_affinity_eV": 2.91}, "film": {"formula": "GeTe", "space_group": "Fm-3m", "lattice_lengths_A": [5.945, 5.945, 5.945], "face": "(111)", "cells_in_the_ending": 2, "outer_planes_before_relaxing": "Ge, Te₂ at 1.7 Å", "on_the_relaxed_bare_face": "each element's outermost atom lies at a depth of 0.0 Å for Ge and 1.3 Å for Te", "note": "The lattice lengths are the unstrained crystal's, and the bare levels the strained film's.", "hse06_gap_eV": 0.28, "r2scan_rvv10_gap_without_spin_orbit_coupling_eV": 0.12, "spin_orbit_coupling_included": true, "bare_ionisation_energy_eV": 4.42, "bare_electron_affinity_eV": 4.13}, "fit": "6 cells of GeTe(111) on 2 of SrGa₄O₇(110), with [1-10] along [1-10], in 90.7 Å² and 228 atoms; the film is strained by +2.8% and −3.9% in the plane and +0.8% along its normal", "values": {"valence_offset_eV": 3.94, "conduction_offset_eV": -0.16, "work_of_separation_J_per_m2": 0.95, "shortest_distance_across_A": 1.85, "interface_dipole_eV": 1.06, "alignment": "straddling (type I), with the lower conduction edge in GeTe and the higher valence edge in GeTe"}, "standard_errors": {"valence_offset_eV": 0.2, "conduction_offset_eV": 0.2, "interface_dipole_eV": 0.2}, "definitions": {"valence_offset_eV": "The film's valence edge less the substrate's.", "conduction_offset_eV": "The film's conduction edge less the substrate's.", "work_of_separation_J_per_m2": "The energy to part the interface into two relaxed slabs, with the film still strained.", "shortest_distance_across_A": "The shortest distance between an atom of the substrate and one of the film.", "interface_dipole_eV": "How far joining raises the film's levels against the substrate's, from where a common vacuum level puts them.", "standard_errors": "Rough allowances for tied endings, a field in a slab, charge in r²SCAN's bands or a semimetal's gap on the k-mesh. They aren't statistical, and leave out the method's own error."}, "search": ["the learned potential PET-MAD, with D3's dispersion, relaxed 32 placings, and has a work of separation of 0.99 J/m² for this one", "SrGa₄O₇ ends, before relaxing and in one cell of its face, in GaO, O₂ at 0.6 Å, Sr at 0.9 Å, GaO at 1.4 Å", "GeTe(111) is made neutral by a partly filled outer plane, and ends, before relaxing and in 2 cells of its face, in Ge, Te₂ at 1.7 Å"], "other_endings": [], "bonding": "shortest distance across 1.85 Å (Ge–O, the film's atom first); contacts within 1.17 times their covalent radii and 0.7 Å of both atoms' shortest: Ge–O 3.3 per nm² at 1.85–2.00 Å, Te–Ga 2.2 per nm² at 2.60–2.68 Å, Ge–Sr 1.1 per nm² at 3.20 Å, Te–Sr 1.1 per nm² at 3.84 Å", "structure": {"cell_A": [[-1.822, 7.949, 0.0], [-11.411, 0.0, 0.0], [0.0, 0.0, 60.48]], "symbols": "O Ga O O Sr O Ga Ga O O Ga O O Ga O O Ga Ga O Sr O O Ga O O Ga O O Sr O Ga Ga O O Ga O O Ga O O Ga Ga O Sr O O Ga O O Ga O O Sr O Ga Ga O O Ga O O Ga O O Ga Ga O Sr O O Ga O O Ga O O Sr O Ga Ga O O Ga O O Ga O O Ga Ga O Sr O O Ga O O Ga O O Sr O Ga Ga O O Ga O O Ga O O Ga Ga O Sr O O Ga O O Ga O O Sr O Ga Ga O O Ga O O Ga O O Ga Ga O Sr O O Ga O Ge Te Te Ge Ge Te Te Ge Ge Te Te Ge Ge Te Te Ge Ge Te Te Ge Ge Te Te Ge Ge Te Te Ge Ge Te Te Ge Ge Te Te Ge Ge Te Te Ge Ge Te Te Ge Ge Te Te Ge Ge Te Te Ge Ge Te Te Ge Ge Te Te Ge Ge Te Te Ge Ge Te Te Ge Ge Te Te Ge Ge Te Te Ge Ge Te Te Ge Ge Te Te Ge", "substrate_atoms": 144, "positions_from_the_learned_potential_A": [[-2.51, 6.52, 6.9], [-6.74, 5.74, 7.45], [-3.18, 2.22, 7.45], [-5.45, 6.93, 7.68], [-5.14, 1.06, 7.74], [-6.65, 4.14, 8.25], [-3.76, 6.58, 8.26], [-2.69, 3.32, 8.71], [-3.82, 4.86, 9.05], [-2.97, 7.88, 9.26], [-5.43, 4.12, 9.71], [-5.11, 2.35, 9.89], [-2.23, 2.75, 10.4], [-1.82, 0.98, 10.56], [-6.11, 5.15, 11.01], [-3.48, 0.22, 11.08], [-4.67, 1.59, 11.49], [-5.4, 6.52, 11.95], [-0.63, 0.9, 12.02], [-2.22, 4.22, 12.47], [-3.74, 6.19, 12.65], [-4.03, 2.57, 12.85], [-2.55, 7.47, 13.28], [-6.6, 6.7, 13.36], [-6.4, 3.74, 14.39], [-4.74, 2.97, 14.48], [-3.26, 7.87, 14.9], [-3.55, 4.24, 15.1], [-5.07, 6.22, 15.28], [-4.83, 1.59, 15.73], [-1.89, 3.91, 15.8], [-0.79, 0.88, 16.28], [-1.98, 2.27, 16.7], [-6.88, 5.32, 16.71], [-3.65, 1.52, 17.19], [-5.07, 7.7, 17.36], [-0.4, 0.13, 17.9], [-1.82, 6.31, 18.07], [-4.29, 2.51, 18.55], [-3.49, 5.56, 18.56], [-4.67, 6.95, 18.98], [-3.58, 3.91, 19.46], [-6.34, 6.24, 19.53], [-0.4, 1.61, 19.98], [-1.92, 3.58, 20.16], [-4.03, 7.91, 20.36], [-6.43, 4.86, 20.78], [-4.77, 4.09, 20.87], [-4.58, 1.13, 21.9], [-2.92, 0.36, 21.98], [-1.44, 5.26, 22.41], [-1.72, 1.63, 22.61], [-3.25, 3.61, 22.79], [-4.86, 6.98, 23.31], [-5.77, 1.32, 23.3], [-6.53, 6.23, 23.79], [-1.97, 7.59, 24.23], [-5.04, 2.7, 24.23], [-3.64, 6.82, 24.71], [-3.28, 5.04, 24.88], [-6.12, 5.48, 25.4], [-5.76, 3.7, 25.54], [-4.06, 7.6, 26.27], [-1.75, 2.85, 26.04], [-2.93, 4.23, 26.47], [-1.78, 1.25, 27.05], [-4.6, 3.61, 27.04], [-6.12, 6.96, 27.51], [-5.84, 0.96, 27.72], [-2.19, 5.08, 27.91], [-4.67, 2.25, 28.37], [-3.13, 1.26, 28.25], [-8.22, 6.52, 6.9], [-12.45, 5.74, 7.45], [-8.88, 2.22, 7.45], [-11.16, 6.93, 7.68], [-10.85, 1.06, 7.74], [-12.36, 4.14, 8.25], [-9.46, 6.58, 8.26], [-8.4, 3.32, 8.71], [-9.53, 4.86, 9.05], [-8.67, 7.88, 9.26], [-11.13, 4.12, 9.71], [-10.81, 2.35, 9.89], [-7.94, 2.75, 10.4], [-7.53, 0.98, 10.56], [-11.82, 5.15, 11.01], [-9.18, 0.22, 11.08], [-10.38, 1.59, 11.49], [-11.11, 6.52, 11.95], [-6.34, 0.9, 12.02], [-7.92, 4.22, 12.47], [-9.45, 6.19, 12.65], [-9.73, 2.57, 12.85], [-8.26, 7.47, 13.28], [-12.3, 6.7, 13.36], [-12.11, 3.74, 14.39], [-10.44, 2.97, 14.48], [-8.97, 7.87, 14.9], [-9.25, 4.24, 15.1], [-10.78, 6.22, 15.28], [-10.54, 1.59, 15.73], [-7.59, 3.91, 15.8], [-6.5, 0.88, 16.28], [-7.69, 2.27, 16.7], [-12.59, 5.32, 16.71], [-9.35, 1.52, 17.19], [-10.78, 7.7, 17.36], [-6.1, 0.13, 17.9], [-7.53, 6.31, 18.07], [-10.0, 2.51, 18.55], [-9.19, 5.56, 18.56], [-10.38, 6.95, 18.98], [-9.29, 3.91, 19.46], [-12.04, 6.24, 19.53], [-6.1, 1.61, 19.98], [-7.63, 3.58, 20.16], [-9.73, 7.91, 20.36], [-12.14, 4.86, 20.78], [-10.48, 4.09, 20.87], [-10.28, 1.13, 21.9], [-8.62, 0.36, 21.98], [-7.15, 5.26, 22.41], [-7.43, 1.63, 22.61], [-8.95, 3.61, 22.79], [-10.54, 7.0, 23.32], [-11.48, 1.29, 23.3], [-12.19, 6.23, 23.73], [-7.7, 7.65, 24.25], [-10.74, 2.65, 24.25], [-9.36, 6.94, 24.77], [-8.95, 5.17, 24.9], [-11.87, 5.37, 25.3], [-11.5, 3.61, 25.57], [-10.03, 7.84, 26.21], [-7.43, 2.9, 25.92], [-8.61, 4.3, 26.46], [-7.47, 1.35, 27.01], [-10.35, 3.8, 27.05], [-12.17, 6.95, 27.07], [-11.39, 1.15, 27.41], [-7.75, 4.98, 27.93], [-10.42, 2.42, 28.32], [-8.53, 2.22, 28.33], [-5.31, 0.76, 53.58], [-7.72, 0.37, 52.21], [-8.74, 4.31, 52.18], [-7.83, 6.51, 50.63], [-6.84, 2.57, 50.1], [-5.3, 0.88, 48.54], [-9.34, 2.2, 48.63], [-8.52, 4.46, 46.85], [-4.42, 3.14, 46.85], [-7.76, 6.67, 45.12], [-6.85, 2.7, 45.12], [-9.29, 2.26, 43.39], [-5.18, 0.93, 43.39], [-8.52, 4.46, 41.67], [-4.42, 3.14, 41.67], [-6.85, 2.7, 39.94], [-7.76, 6.67, 39.94], [-9.29, 2.26, 38.21], [-5.18, 0.93, 38.21], [-7.61, 0.49, 36.48], [-8.52, 4.46, 36.48], [-6.9, 2.78, 34.87], [-7.74, 6.76, 34.72], [-4.93, 0.9, 33.1], [-9.06, 2.44, 32.82], [-7.47, 0.65, 31.38], [-8.42, 4.68, 31.29], [-7.28, 3.6, 29.06], [-2.11, 3.41, 53.58], [-4.52, 3.02, 52.21], [-5.54, 6.96, 52.18], [-2.81, 1.21, 50.63], [-3.64, 5.22, 50.1], [-2.1, 3.52, 48.54], [-6.14, 4.85, 48.63], [-5.33, 7.11, 46.85], [-12.63, 5.79, 46.85], [-2.74, 1.37, 45.12], [-3.66, 5.35, 45.12], [-6.09, 4.91, 43.39], [-1.98, 3.58, 43.39], [-5.33, 7.11, 41.67], [-12.63, 5.79, 41.67], [-3.66, 5.35, 39.94], [-2.74, 1.37, 39.94], [-6.09, 4.91, 38.21], [-1.98, 3.58, 38.21], [-4.42, 3.14, 36.48], [-5.33, 7.11, 36.48], [-3.5, 5.44, 34.65], [-2.74, 1.45, 34.8], [-1.88, 3.65, 33.23], [-5.95, 4.92, 32.51], [-4.13, 3.32, 30.79], [-5.33, 7.33, 31.3], [-3.24, 5.57, 29.36], [-10.32, 6.06, 53.58], [-1.33, 5.67, 52.21], [-0.52, 1.66, 52.18], [-11.03, 3.86, 50.63], [-11.86, 7.87, 50.1], [-10.32, 6.17, 48.54], [-2.95, 7.5, 48.63], [-11.72, 1.81, 46.85], [-7.61, 0.49, 46.85], [-10.96, 4.02, 45.12], [-10.05, 0.05, 45.12], [-2.89, 7.56, 43.39], [-10.2, 6.23, 43.39], [-11.72, 1.81, 41.67], [-7.61, 0.49, 41.67], [-10.05, 0.05, 39.94], [-10.96, 4.02, 39.94], [-2.89, 7.56, 38.21], [-10.2, 6.23, 38.21], [-12.63, 5.79, 36.48], [-11.72, 1.81, 36.48], [-9.96, 0.08, 34.85], [-10.98, 4.07, 34.81], [-10.08, 6.5, 33.12], [-2.93, 7.54, 32.83], [-12.62, 5.88, 31.23], [-11.28, 2.06, 30.76], [-9.65, 0.03, 29.99]], "relaxed_positions_A": [[-2.51, 6.52, 6.9], [-6.74, 5.74, 7.45], [-3.18, 2.22, 7.45], [-5.45, 6.93, 7.68], [-5.14, 1.06, 7.74], [-6.65, 4.14, 8.25], [-3.76, 6.58, 8.26], [-2.69, 3.32, 8.71], [-3.82, 4.86, 9.05], [-2.97, 7.88, 9.26], [-5.43, 4.12, 9.71], [-5.11, 2.35, 9.89], [-2.23, 2.75, 10.4], [-1.82, 0.98, 10.56], [-6.11, 5.15, 11.01], [-3.48, 0.22, 11.08], [-4.67, 1.59, 11.49], [-5.4, 6.52, 11.95], [-0.63, 0.9, 12.02], [-2.22, 4.22, 12.47], [-3.74, 6.19, 12.65], [-4.03, 2.57, 12.85], [-2.55, 7.47, 13.28], [-6.6, 6.7, 13.36], [-6.4, 3.74, 14.39], [-4.74, 2.97, 14.48], [-3.26, 7.87, 14.9], [-3.55, 4.24, 15.1], [-5.07, 6.22, 15.28], [-4.83, 1.59, 15.73], [-1.89, 3.91, 15.8], [-0.79, 0.88, 16.28], [-1.98, 2.27, 16.7], [-6.88, 5.32, 16.71], [-3.65, 1.52, 17.19], [-5.07, 7.7, 17.36], [-0.4, 0.13, 17.9], [-1.82, 6.31, 18.07], [-4.29, 2.51, 18.55], [-3.49, 5.56, 18.56], [-4.67, 6.95, 18.98], [-3.58, 3.91, 19.46], [-6.34, 6.24, 19.53], [-0.4, 1.61, 19.98], [-1.92, 3.58, 20.16], [-4.03, 7.91, 20.36], [-6.43, 4.86, 20.78], [-4.77, 4.09, 20.87], [-4.58, 1.13, 21.9], [-2.92, 0.36, 21.98], [-1.44, 5.26, 22.41], [-1.72, 1.63, 22.61], [-3.25, 3.61, 22.79], [-4.86, 6.97, 23.29], [-5.77, 1.33, 23.31], [-6.54, 6.23, 23.8], [-1.97, 7.59, 24.22], [-5.06, 2.73, 24.2], [-3.65, 6.81, 24.7], [-3.23, 5.04, 24.85], [-6.07, 5.5, 25.39], [-5.78, 3.7, 25.55], [-4.05, 7.61, 26.25], [-1.76, 2.86, 26.0], [-2.94, 4.23, 26.45], [-1.79, 1.27, 27.03], [-4.61, 3.62, 27.02], [-6.12, 6.98, 27.52], [-5.84, 0.98, 27.65], [-2.19, 5.09, 27.88], [-4.7, 2.27, 28.38], [-3.15, 1.29, 28.21], [-8.22, 6.52, 6.9], [-12.45, 5.74, 7.45], [-8.88, 2.22, 7.45], [-11.16, 6.93, 7.68], [-10.85, 1.06, 7.74], [-12.36, 4.14, 8.25], [-9.46, 6.58, 8.26], [-8.4, 3.32, 8.71], [-9.53, 4.86, 9.05], [-8.67, 7.88, 9.26], [-11.13, 4.12, 9.71], [-10.81, 2.35, 9.89], [-7.94, 2.75, 10.4], [-7.53, 0.98, 10.56], [-11.82, 5.15, 11.01], [-9.18, 0.22, 11.08], [-10.38, 1.59, 11.49], [-11.11, 6.52, 11.95], [-6.34, 0.9, 12.02], [-7.92, 4.22, 12.47], [-9.45, 6.19, 12.65], [-9.73, 2.57, 12.85], [-8.26, 7.47, 13.28], [-12.3, 6.7, 13.36], [-12.11, 3.74, 14.39], [-10.44, 2.97, 14.48], [-8.97, 7.87, 14.9], [-9.25, 4.24, 15.1], [-10.78, 6.22, 15.28], [-10.54, 1.59, 15.73], [-7.59, 3.91, 15.8], [-6.5, 0.88, 16.28], [-7.69, 2.27, 16.7], [-12.59, 5.32, 16.71], [-9.35, 1.52, 17.19], [-10.78, 7.7, 17.36], [-6.1, 0.13, 17.9], [-7.53, 6.31, 18.07], [-10.0, 2.51, 18.55], [-9.19, 5.56, 18.56], [-10.38, 6.95, 18.98], [-9.29, 3.91, 19.46], [-12.04, 6.24, 19.53], [-6.1, 1.61, 19.98], [-7.63, 3.58, 20.16], [-9.73, 7.91, 20.36], [-12.14, 4.86, 20.78], [-10.48, 4.09, 20.87], [-10.28, 1.13, 21.9], [-8.62, 0.36, 21.98], [-7.15, 5.26, 22.41], [-7.43, 1.63, 22.61], [-8.95, 3.61, 22.79], [-10.53, 6.99, 23.3], [-11.48, 1.29, 23.31], [-12.19, 6.22, 23.74], [-7.7, 7.65, 24.24], [-10.75, 2.68, 24.24], [-9.37, 6.93, 24.77], [-8.91, 5.17, 24.89], [-11.82, 5.39, 25.3], [-11.5, 3.62, 25.58], [-10.05, 7.85, 26.19], [-7.45, 2.9, 25.88], [-8.62, 4.29, 26.45], [-7.48, 1.35, 26.99], [-10.35, 3.8, 27.04], [-12.21, 6.98, 27.05], [-11.39, 1.18, 27.38], [-7.71, 4.97, 27.89], [-10.44, 2.43, 28.33], [-8.54, 2.22, 28.3], [-5.3, 0.75, 53.53], [-7.71, 0.36, 52.16], [-8.73, 4.3, 52.13], [-7.82, 6.51, 50.58], [-6.83, 2.56, 50.05], [-5.29, 0.87, 48.49], [-9.33, 2.2, 48.58], [-8.52, 4.46, 46.8], [-4.41, 3.13, 46.8], [-7.76, 6.67, 45.07], [-6.84, 2.69, 45.07], [-9.28, 2.25, 43.34], [-5.17, 0.93, 43.34], [-8.52, 4.46, 41.62], [-4.41, 3.13, 41.62], [-6.84, 2.69, 39.89], [-7.76, 6.67, 39.89], [-9.28, 2.25, 38.16], [-5.17, 0.93, 38.16], [-7.61, 0.48, 36.43], [-8.52, 4.46, 36.43], [-6.85, 2.78, 34.79], [-7.68, 6.74, 34.65], [-4.94, 0.9, 33.07], [-9.04, 2.43, 32.79], [-7.45, 0.63, 31.34], [-8.42, 4.68, 31.22], [-7.28, 3.58, 29.04], [-2.1, 3.4, 53.53], [-4.52, 3.01, 52.16], [-5.54, 6.95, 52.13], [-2.81, 1.21, 50.58], [-3.63, 5.21, 50.05], [-2.09, 3.52, 48.49], [-6.14, 4.85, 48.58], [-5.32, 7.11, 46.8], [-12.62, 5.78, 46.8], [-2.74, 1.37, 45.07], [-3.65, 5.34, 45.07], [-6.08, 4.9, 43.34], [-1.98, 3.57, 43.34], [-5.32, 7.11, 41.62], [-12.62, 5.78, 41.62], [-3.65, 5.34, 39.89], [-2.74, 1.37, 39.89], [-6.08, 4.9, 38.16], [-1.98, 3.57, 38.16], [-4.41, 3.13, 36.43], [-5.32, 7.11, 36.43], [-3.52, 5.45, 34.61], [-2.72, 1.44, 34.75], [-1.88, 3.67, 33.23], [-5.95, 4.92, 32.45], [-4.11, 3.3, 30.79], [-5.31, 7.32, 31.27], [-3.23, 5.57, 29.34], [-10.32, 6.05, 53.53], [-1.32, 5.66, 52.16], [-0.52, 1.65, 52.13], [-11.02, 3.86, 50.58], [-11.85, 7.86, 50.05], [-10.31, 6.17, 48.49], [-2.94, 7.5, 48.58], [-11.71, 1.81, 46.8], [-7.61, 0.48, 46.8], [-10.95, 4.02, 45.07], [-10.04, 0.04, 45.07], [-2.89, 7.55, 43.34], [-10.19, 6.22, 43.34], [-11.71, 1.81, 41.62], [-7.61, 0.48, 41.62], [-10.04, 0.04, 39.89], [-10.95, 4.02, 39.89], [-2.89, 7.55, 38.16], [-10.19, 6.22, 38.16], [-12.62, 5.78, 36.43], [-11.71, 1.81, 36.43], [-9.95, 0.1, 34.76], [-10.97, 4.06, 34.72], [-10.07, 6.52, 33.14], [-2.94, 7.52, 32.78], [-12.61, 5.85, 31.24], [-11.29, 2.07, 30.76], [-9.66, 0.01, 30.01]], "largest_force_eV_per_A": 0.077}, "notes_on_the_results": {"warnings": ["GeTe's bare levels, and so the dipole, are those of its partly filled plane, and may be far from a real surface's. So may the line-up, where the crystals hardly bond.", "In r²SCAN's narrower gaps the two crystals' bands overlap, so charge that passes between them may make the offsets too small."]}, "run_times": ["structure search with the learned potential PET-MAD and D3 (228 atoms): 684 s on 16 vCPUs (AMD EPYC).", "r²SCAN+rVV10 potentials and edges of a bulk crystal in our DFT code, 2 runs (2 to 24 atoms): 3 to 7 s each on 16 vCPUs (AMD EPYC).", "HSE06 band edges of a bulk crystal in our DFT code (24 atoms): 18 s on 60 vCPUs (AMD EPYC).", "HSE06 band edges of a bulk crystal in our DFT code (2 atoms): 5 s on 16 vCPUs (AMD EPYC).", "r²SCAN+rVV10 relaxation of a slab in our DFT code, 3 runs (84 to 228 atoms): 124 to 1,289 s each on 16 vCPUs (Intel Xeon).", "r²SCAN+rVV10 single point of a slab in our DFT code (228 atoms): 215 s on 60 vCPUs (Intel Xeon).", "r²SCAN+rVV10 single point of a slab in our DFT code, 2 runs (84 to 144 atoms): 95 to 112 s each on 16 vCPUs (AMD EPYC)."]}